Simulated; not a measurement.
{"formula": "AgRhF5", "space_group": "C2/c", "property": "magnetic ground state among collinear orders", "method": {"name": "r²SCAN", "program": "dft", "known_error": "On oxides and halides that come out as metals without a U in our tests, it told rightly whether a magnet has a net moment or is an antiferromagnet in 25 of 44, and gave moments to 32 of 38 that have no magnetic order. Its competing phases and elements may have used one too. Put on one zero, their energies agreed within 0.13 meV per atom in nine of ten, but about one magnetic run in fifty ended in another state."}, "notes": ["The moments are spins alone, and a site's is that within a sphere whose radius is about 0.4 of its atom's shortest bond. That holds only a third to three quarters of a 4d or 5d ion's spin.", "A label such as F2 counts that element's sites, in the structure's order.", "Without a U, r²SCAN can turn an insulating oxide or halide with moments into a metal.", "r²SCAN can give a metal moments that are too large, or that the real one lacks, and can choose the wrong order."], "caution": "Some of these results are doubtful; see the notes after them.", "structure": {"cell": {"a": 7.669, "b": 7.733, "c": 7.383, "beta": 116.87}, "sites": [["Ag", "4a", 0, 0, 0], ["Rh", "4b", 0, 0.5, 0], ["F", "4e", 0, 0.4062, 0.25], ["F", "8f", 0.061, 0.2696, 0.9554], ["F", "8f", 0.2237, 0.049, 0.3565]], "relaxed_in": "r²SCAN", "starting_structure": "a guess, made by putting other elements into another crystal's structure, and relaxing or resizing it with learned potentials"}, "values": {"magnetic_order": "ferromagnetic", "kind_of_order_is_decided_in_this_method": false, "net_moment_μB_per_formula_unit": 1.0, "magnetisation_T": 0.12, "site_moments_μB": {"Ag": 0.21, "Rh": 0.39, "F2": 0.09, "F3": 0.05}, "spin_polarisation_at_fermi_level_percent": -100, "whole_band_gap_of_the_insulating_spin_eV": 1.33, "list_of_orders": [{"order": "parallel spins", "energy_meV_per_magnetic_atom": 0}, {"order": "spins opposed in half of the Ag–Ag pairs at 3.69 Å, half of the Rh–Rh pairs at 3.69 Å and none of the Ag–Rh pairs at 3.83 Å", "energy_meV_per_magnetic_atom": 1.9}, {"order": "spins opposed in all of the Ag–Ag pairs at 3.69 Å, all of the Rh–Rh pairs at 3.69 Å and none of the Ag–Rh pairs at 3.83 Å", "energy_meV_per_magnetic_atom": 3.9}]}, "ground_state": {"method": "r²SCAN", "program": "dft", "energy_above_hull_meV_per_atom": 7}, "notes_on_the_results": {"notes": ["By their coarse meshes of k-points, the list's energies can be several meV off.", "The polarisation is averaged over about 0.1 eV, and is negative since it favours the minority spin.", "The magnetic order is undecided, since the lowest states are too close to rank with confidence. One of them has opposed spins and no net moment, and the values are for another. The pairs that F bridges at over 140° are Ag–F–Rh at 3.87 Å (141°).", "This is the lowest state found from 14 collinear starts. The list's distances and energies, per Ag or Rh atom, are from rougher runs with fewer k-points, on the structure relaxed from parallel spins. With the full k-points, and relaxed only where that promised a gain, the best other state of short period lies 4.0 meV per Ag or Rh atom higher. An order that turns over less often, as with two layers up and two down, lies closer to parallel spins, at +1.9 meV per Ag or Rh atom with the full k-points, but isn't counted as the best other state. The list leaves out further states, from +5.6 up.", "It is a half-metal, with its gap in the majority spin.", "The ground state leaves out spin–orbit coupling, which is strong on Rh, and can change or remove the moments, and with them the order and any gap."]}}